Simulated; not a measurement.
{"property": "binding of a point defect to a dislocation", "host": "Rh", "host_structure": "fcc", "dislocation": "1/2⟨110⟩ edge dislocation", "burgers_vector": "1/2⟨110⟩, 2.67 Å long", "line": "⟨112⟩", "glide_plane": "{111}", "defect": "interstitial B", "series": ["Interstitials at the 1/2⟨110⟩ edge dislocation in Rh, by defect", "Interstitial B at the dislocations of Rh, by dislocation", "Interstitial B at the 1/2⟨110⟩ edge dislocation in fcc elements, by host"], "definition": "The defect's energy in the perfect crystal less that at its best place found at the core, each over the same cell without it, so that a positive value means attraction. The defect is defined by the atoms added and removed, and may take any shape.", "cell": "A periodic cell of 744 atoms, 9.3 Å long along the line, has two straight dislocations of opposite sign. Each lies 24 Å from the nearest other, and the cell was strained to cancel its mean normal stresses across the line, which leaves shear stresses of up to 1.4 GPa. Like dislocations repeat every 42 Å on a glide plane, which makes a split or spread core narrower than a lone one. One dislocation takes the defect.", "method": "Plane-wave PAW DFT in our DFT code, at 0 K, with no vibrations or spin–orbit coupling. Every run has a cutoff of 330 eV (the middle of its fade, and below the program's default for many elements), with our DFT code's larger frozen core for Rh, and Gaussian smearing of 0.25 eV. PBEsol relaxed the structures, at its own lattice. The values in r²SCAN and RPBE are single points on those, scaled to each one's own volume. Each supercell's energy follows our DFT code's search for lower electronic states, magnetic ones included. The reference is a perfect supercell of 288 atoms with the same length along the line. Forces are under 0.02 eV/Å, with the atoms over 11 Å across the line from the defect held, on a 1×1×2 k-mesh that is shifted by a quarter step. Half-shifted meshes of 2×3×7 and 3×3×7 in the two cells, run from the same moments with no new search, change PBEsol's binding by +0.07 eV, which is added to each method's value. They also decide between places within 0.08 eV.", "search": "At the core the learned potential PET-MAD made 72 relaxations, from unlike hollows and other places and from random leaps. DFT relaxed 4 structures: the lowest of those. The perfect crystal was searched likewise, with 1 in DFT.", "known_errors": "This kind of calculation narrowly missed its check against measurements. r²SCAN gave 9 of 13 bindings within a factor of 1.5 (median error 18%), while H in Al, N in Fe, O in Ta and Ag in Al were 36 to 70% too weak. Differences between like cases had 13 of 16 signs right, but a median error of 53%, where 50% was allowed. That covers only the hosts Al, Fe, Ni, Cu, Ag, Ta and W. In a test with embedded-atom potentials, this cell bound a vacancy 16% more strongly in Al and 26% more strongly in Cu than a cell over twice as wide. In 5 DFT repeats, a line at least half as long again changed the binding by 0.015 eV (3%) on average. In 11 random cases, a search twice as wide and from another seed changed none by over 0.03 eV (3%). On nine bindings in Al, Cu, Mo and W, eight of them in smaller cells, r²SCAN in VASP differed by 0.012 eV (2%) on average, and by at most 0.035 eV (9%). On 27 in Al, Nb and Ta it differed by 0.029 eV (4%) on average, and most for Fe, whose moments differed too: by 0.12 eV (14%) in Ta, and by 0.23 eV in Nb, where our DFT code found no binding. In 58 tests of r²SCAN, PBEsol and RPBE on small cells, these settings gave forces within 0.5% of those at 600 eV with the default cores.", "binding_energy_eV": {"PBEsol": 0.81, "r²SCAN": 0.79, "RPBE": 0.68}, "agreement": "All find attraction. They span 0.13 eV, or 17% of their mean size.", "by_place": {"about": "PBEsol's binding at each unlike place that it relaxed, on the relaxations' mesh, plus the finer meshes' change of the best place's binding. So the other rows can be 0.1 eV off.", "columns": ["x from the core's middle (Å)", "y", "the clean site's volume (% over the crystal's)", "nearest atoms", "binding (eV)"], "rows": [[4.5, 2.3, 5.6, "6 Rh at 2.02–2.14 Å", 0.81], [3.0, 4.4, 4.2, "6 Rh at 2.01–2.10 Å", 0.77], [-4.3, 0.6, 2.4, "5 Rh at 1.95–2.18 Å", 0.45], [6.1, 0.6, 2.0, "6 Rh at 1.95–2.30 Å", 0.37]]}, "structures_in_PBEsol": {"about": "Of the main states. Atoms are given in Å from the guest, with z along the line, and at the core y normal to {111}. The crystal's nearest neighbours are 2.67 Å apart. An interstitial's clean site is the six nearest atoms of the clean cell. A Löwdin charge depends on its basis, and suits only a comparison of the two places.", "clean_core": {"atoms_unlike_the_crystal's_by_common_neighbour_analysis_in_4.63_ang_of_line": {"hcp": 10, "other": 8}}, "at_the_core": {"ang_from_the_core's_middle": 5.0, "side": "away from the extra half-plane (stretched)", "clean_site's_Voronoi_volume_percent_over_the_crystal's": 5.6, "nearest_atoms": "6 Rh at 2.02–2.14 Å", "host_atoms_that_moved_over_0.3_bonds": 0, "Lowdin_charge_e": -0.69, "moment_added_to_the_cell_muB": 0.0, "atoms": ["B 0.00 0.00 0.00", "Rh 0.26 -1.05 -1.71", "Rh -0.02 1.23 1.61", "Rh 1.69 -0.97 0.73", "Rh -1.52 1.15 -0.84", "Rh -1.55 -1.02 0.96", "Rh 1.49 1.26 -0.88", "Rh 0.76 -3.22 -0.24", "Rh -0.08 3.34 -0.11", "Rh 0.02 -0.96 3.21", "Rh 0.03 1.16 -3.20", "Rh -2.96 -1.01 -1.37", "Rh 2.87 1.31 1.45", "Rh -2.93 1.15 1.57", "Rh 3.05 -0.85 -1.66", "Rh -1.77 -3.22 -0.34", "Rh -0.50 -3.22 2.02"]}, "in_the_perfect_crystal": {"nearest_atoms": "6 Rh at 2.02 Å", "host_atoms_that_moved_over_0.3_bonds": 0, "Lowdin_charge_e": -0.7, "moment_added_to_the_cell_muB": 0.0, "atoms": ["B 0.00 0.00 0.00", "Rh 0.00 -1.17 -1.64", "Rh 0.00 1.17 1.64", "Rh -1.43 1.17 -0.82", "Rh -1.43 -1.17 0.82", "Rh 1.43 -1.17 0.82", "Rh 1.43 1.17 -0.82", "Rh 0.00 -1.10 3.11", "Rh 0.00 1.11 -3.11", "Rh -2.70 -1.10 -1.56", "Rh -2.70 1.10 1.56", "Rh 2.71 1.10 1.56", "Rh 0.00 3.31 0.00", "Rh 2.71 -1.10 -1.56", "Rh 0.00 -3.31 0.00"]}}, "run_times": ["PBEsol relaxation of the host alone in the dipole's cell, with a search for lower electronic states, in our DFT code (744 atoms): 226 s on one H200.", "a search of a defect's sites and shapes, with the learned potential PET-MAD, 2 runs (288 to 744 atoms): 351 to 368 s each on 16 vCPUs (AMD EPYC).", "PBEsol relaxation of the defect in the dipole's cell, with a search for lower electronic states, in our DFT code, 4 runs (745 atoms): 201 to 216 s each on one H200.", "PBEsol single point of the host alone in the dipole's cell, on a finer mesh, in our DFT code (744 atoms): 194 s on one H200.", "PBEsol single point of the defect in the dipole's cell, on a finer mesh, in our DFT code, 2 runs (745 atoms): 186 to 197 s each on one H200.", "r²SCAN single point of the defect in the dipole's cell, with a search for lower electronic states, in our DFT code (745 atoms): 360 s on one H200.", "r²SCAN single point of the host alone in the dipole's cell, with a search for lower electronic states, in our DFT code (744 atoms): 344 s on one H200.", "RPBE single point of the defect in the dipole's cell, with a search for lower electronic states, in our DFT code (745 atoms): 213 s on one H200.", "RPBE single point of the host alone in the dipole's cell, with a search for lower electronic states, in our DFT code (744 atoms): 210 s on one H200.", "PBEsol relaxation of the host alone in the perfect supercell, with a search for lower electronic states, in our DFT code (288 atoms): 783 s on 16 vCPUs (AMD EPYC).", "PBEsol relaxation of the defect in the perfect supercell, with a search for lower electronic states, in our DFT code (289 atoms): 911 s on 16 vCPUs (AMD EPYC).", "PBEsol single point of the host alone in the perfect supercell, on a finer mesh, in our DFT code (288 atoms): 35 s on one H200.", "PBEsol single point of the defect in the perfect supercell, on a finer mesh, in our DFT code (289 atoms): 29 s on one H200.", "r²SCAN single point of the defect in the perfect supercell, with a search for lower electronic states, in our DFT code (289 atoms): 1,569 s on 16 vCPUs (AMD EPYC).", "r²SCAN single point of the host alone in the perfect supercell, with a search for lower electronic states, in our DFT code (288 atoms): 1,391 s on 16 vCPUs (AMD EPYC).", "RPBE single point of the defect in the perfect supercell, with a search for lower electronic states, in our DFT code (289 atoms): 958 s on 16 vCPUs (AMD EPYC).", "RPBE single point of the host alone in the perfect supercell, with a search for lower electronic states, in our DFT code (288 atoms): 789 s on 16 vCPUs (AMD EPYC)."]}